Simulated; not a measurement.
{"formula": "Mg3Ta2O8", "space_group": "C2/c", "property": "phonon spectrum", "method": {"name": "harmonic phonons by finite displacements in r²SCAN", "program": "The DFT code for the forces and phonopy 4.13 for the interpolation, with our own scripts for the force constants and sums", "known_error": "In our tests of r²SCAN on insulators without moments, the highest optical frequency at Γ, without any longitudinal shift, was typically 1.3% from the measured one (91 crystals) and the entropy at 298 K 1.2% (62), with nine in ten within about 6 and 4%, but one soft polar mode was 30% too low."}, "notes": ["The force constants are from frozen waves at 6 distinct wavevectors, on a superlattice that is at least 12 Å across.", "The LO–TO splitting is from Born charges and ε∞ found by perturbation theory with r²SCAN.", "The optical frequencies at Γ are without the shift of the longitudinal modes.", "The sums over the modes are given whether or not the crystal survives to each temperature, and leave out anharmonicity and thermal expansion.", "An instability between the calculated wavevectors could be missed, as could a weak one to a uniform strain.", "The Debye temperature is that of a Debye spectrum with the same mean frequency, and can lie far from the usual one, which rests on the sound waves.", "The dispersion's lines are in the reciprocal axes of the conventional cell, and run from Γ up to the wave that doubles the primitive cell. A point with * is interpolated, which is least sure for the lowest branches, and can make a real mode imaginary. At ζ = 0 the longitudinal modes have their shift for that direction.", "Wavevectors q are in the reciprocal axes of the conventional cell.", "The values leave out spin–orbit coupling.", "The remaining notes are on the crystal's structure and ground state.", "In a wide-gap oxide of Ti, V, Nb, Ta, Mo or W, the gap in r²SCAN is typically 0 to 15% below the measured edge of absorption, by our tests."], "values": {"has_imaginary_modes": false, "highest_frequency_cm-1": 851, "optical_frequencies_at_gamma_cm-1": [74, 83, 85, 92, 109, 120, 126, 134, 138, 141, 155, 157, 170, 174, 187, 189, 197, 203, 219, 237, 237, 239, 266, 269, 274, 289, 293, 296, 302, 323, 330, 330, 335, 353, 365, 375, 376, 389, 397, 397, 416, 422, 432, 438, 454, 458, 498, 499, 504, 505, 510, 518, 526, 530, 530, 536, 538, 541, 541, 549, 600, 608, 640, 663, 670, 673, 679, 686, 710, 713, 737, 787, 808, 828, 838], "highest_longitudinal_frequency_at_gamma_cm-1": 841, "frequencies_at_zone_boundary_cm-1": {"q = (0, 0, 1/2)": [54, 54, 58, 58, 80, 80, 97, 97, 123, 123, 129, 129, 144, 144, 172, 172, 184, 184, 196, 196, 220, 220, 225, 225, 257, 257, 267, 267, 293, 293, 314, 314, 324, 324, 330, 330, 363, 363, 376, 376, 393, 393, 417, 417, 423, 423, 462, 462, 484, 484, 506, 506, 510, 510, 522, 522, 528, 528, 540, 540, 543, 543, 591, 591, 652, 652, 674, 674, 678, 678, 708, 708, 748, 748, 798, 798, 834, 834], "q = (1/2, 1/2, 0)": [55, 65, 65, 73, 84, 90, 98, 106, 132, 140, 142, 147, 157, 160, 175, 184, 186, 195, 201, 207, 222, 230, 234, 242, 250, 251, 261, 262, 269, 279, 296, 301, 302, 327, 335, 336, 348, 363, 376, 380, 380, 390, 393, 409, 418, 426, 435, 470, 478, 480, 484, 506, 512, 513, 523, 524, 533, 541, 544, 549, 554, 567, 590, 607, 620, 642, 660, 666, 678, 681, 682, 723, 728, 798, 808, 816, 835, 839], "q = (1/2, 1/2, 1/2)": [60, 61, 62, 75, 84, 92, 100, 109, 133, 142, 148, 154, 155, 160, 168, 187, 194, 196, 208, 213, 216, 218, 225, 232, 238, 244, 256, 260, 277, 281, 288, 300, 324, 326, 338, 338, 355, 369, 375, 381, 384, 391, 394, 401, 422, 432, 444, 459, 460, 481, 495, 510, 511, 518, 521, 527, 536, 541, 542, 550, 555, 576, 588, 589, 627, 629, 664, 666, 678, 686, 699, 704, 739, 789, 812, 819, 829, 840], "q = (1, 0, 1/2)": [65, 65, 83, 83, 104, 104, 105, 105, 144, 144, 148, 148, 172, 172, 191, 191, 196, 196, 210, 210, 219, 219, 228, 228, 248, 248, 264, 264, 277, 277, 308, 308, 317, 317, 323, 323, 354, 354, 373, 373, 378, 378, 412, 412, 413, 413, 455, 455, 475, 475, 489, 489, 521, 521, 532, 532, 537, 537, 547, 547, 564, 564, 574, 574, 615, 615, 661, 661, 682, 682, 708, 708, 779, 779, 802, 802, 841, 841], "q = (1, 0, 0)": [68, 82, 86, 86, 89, 94, 102, 118, 136, 138, 142, 170, 172, 176, 181, 189, 193, 205, 205, 214, 220, 228, 236, 252, 252, 259, 261, 264, 270, 284, 293, 295, 304, 307, 311, 319, 331, 351, 378, 380, 393, 400, 406, 412, 416, 422, 432, 453, 456, 485, 489, 505, 512, 518, 528, 531, 541, 547, 549, 551, 553, 559, 578, 597, 600, 622, 662, 671, 672, 678, 702, 728, 750, 791, 802, 812, 826, 851]}, "dispersion_cm-1": {"(ζ, 0, 0)": {"ζ = 0": [0, 0, 0, 74, 83, 85, 92, 109, 120, 126, 134, 141, 142, 155, 157, 172, 174, 187, 189, 197, 203, 222, 237, 237, 239, 267, 269, 274, 289, 296, 302, 303, 324, 330, 335, 335, 361, 365, 375, 376, 393, 397, 397, 416, 422, 432, 438, 454, 458, 498, 504, 505, 510, 516, 518, 526, 530, 536, 537, 540, 541, 549, 600, 602, 608, 640, 663, 670, 679, 686, 710, 713, 737, 763, 808, 828, 828, 838], "ζ = 1/2*": [53, 56, 69, 74, 80, 100, 106, 106, 122, 131, 144, 160, 167, 169, 169, 175, 188, 199, 202, 215, 218, 227, 231, 234, 239, 241, 260, 272, 276, 288, 291, 298, 311, 324, 335, 347, 348, 358, 366, 377, 385, 391, 393, 414, 421, 428, 436, 456, 469, 488, 495, 505, 512, 520, 523, 525, 539, 540, 545, 545, 548, 557, 587, 595, 617, 633, 661, 668, 676, 676, 702, 709, 749, 779, 811, 819, 828, 843], "ζ = 1": [68, 82, 86, 86, 89, 94, 102, 118, 136, 138, 142, 170, 172, 176, 181, 189, 193, 205, 205, 214, 220, 228, 236, 252, 252, 259, 261, 264, 270, 284, 293, 295, 304, 307, 311, 319, 331, 351, 378, 380, 393, 400, 406, 412, 416, 422, 432, 453, 456, 485, 489, 505, 512, 518, 528, 531, 541, 547, 549, 551, 553, 559, 578, 597, 600, 622, 662, 671, 672, 678, 702, 728, 750, 791, 802, 812, 826, 851]}, "(0, ζ, 0)": {"ζ = 0": [0, 0, 0, 74, 83, 85, 92, 109, 120, 126, 134, 138, 141, 155, 159, 170, 174, 187, 196, 197, 203, 219, 237, 239, 253, 266, 269, 274, 290, 293, 296, 318, 323, 330, 335, 351, 353, 365, 375, 376, 389, 397, 397, 416, 422, 433, 438, 454, 458, 499, 499, 505, 510, 512, 518, 526, 530, 536, 538, 538, 541, 549, 595, 600, 627, 640, 670, 673, 679, 686, 706, 710, 737, 780, 787, 828, 838, 841], "ζ = 1/2*": [50, 59, 64, 74, 81, 99, 101, 106, 127, 139, 148, 152, 158, 165, 174, 182, 184, 189, 196, 200, 205, 216, 237, 239, 246, 251, 256, 278, 279, 285, 293, 303, 304, 331, 339, 341, 365, 366, 373, 375, 376, 394, 395, 413, 419, 420, 428, 461, 469, 483, 491, 502, 506, 518, 521, 526, 536, 540, 545, 554, 555, 577, 587, 600, 606, 637, 656, 672, 674, 686, 690, 731, 738, 791, 808, 816, 827, 847], "ζ = 1": [68, 82, 86, 86, 89, 94, 102, 118, 136, 138, 142, 170, 172, 176, 181, 189, 193, 205, 205, 214, 220, 228, 236, 252, 252, 259, 261, 264, 270, 284, 293, 295, 304, 307, 311, 319, 331, 351, 378, 380, 393, 400, 406, 412, 416, 422, 432, 453, 456, 485, 489, 505, 512, 518, 528, 531, 541, 547, 549, 551, 553, 559, 578, 597, 600, 622, 662, 671, 672, 678, 702, 728, 750, 791, 802, 812, 826, 851]}, "(0, 0, ζ)": {"ζ = 0": [0, 0, 0, 74, 83, 85, 92, 109, 120, 126, 134, 138, 141, 155, 157, 172, 174, 187, 189, 197, 203, 226, 237, 237, 239, 269, 274, 284, 289, 293, 296, 302, 330, 330, 335, 350, 361, 365, 375, 376, 390, 397, 397, 416, 422, 432, 454, 458, 480, 498, 504, 504, 505, 510, 518, 526, 530, 530, 536, 539, 541, 549, 584, 608, 640, 658, 663, 670, 679, 686, 710, 713, 737, 757, 788, 808, 828, 838], "ζ = 1/4*": [30, 31, 44, 72, 75, 88, 93, 105, 122, 123, 132, 133, 141, 152, 161, 174, 177, 186, 195, 198, 208, 221, 227, 240, 250, 256, 272, 275, 289, 298, 306, 308, 325, 325, 333, 345, 356, 368, 371, 378, 391, 395, 407, 418, 421, 429, 455, 463, 483, 489, 504, 505, 509, 514, 517, 524, 529, 531, 538, 540, 542, 546, 586, 600, 646, 657, 668, 671, 677, 684, 709, 710, 741, 755, 791, 804, 830, 837], "ζ = 1/2": [54, 54, 58, 58, 80, 80, 97, 97, 123, 123, 129, 129, 144, 144, 172, 172, 184, 184, 196, 196, 220, 220, 225, 225, 257, 257, 267, 267, 293, 293, 314, 314, 324, 324, 330, 330, 363, 363, 376, 376, 393, 393, 417, 417, 423, 423, 462, 462, 484, 484, 506, 506, 510, 510, 522, 522, 528, 528, 540, 540, 543, 543, 591, 591, 652, 652, 674, 674, 678, 678, 708, 708, 748, 748, 798, 798, 834, 834]}}, "density_of_states": {"bin_width_cm-1": 50, "percent_of_modes": [1, 7, 7, 9, 8, 8, 6, 8, 5, 6, 11, 5, 3, 6, 2, 2, 5, 0]}, "mean_frequency_cm-1": 391, "mean_frequency_by_element_cm-1": {"Mg": 337, "Ta": 177, "O": 466}, "debye_temperature_of_the_mean_frequency_K": 751, "widest_gap_cm-1": 0, "zero_point_energy_meV_per_atom": 72.8, "vibrational_free_energy_meV_per_atom": {"50 K": 73, "100 K": 71, "200 K": 63, "298 K": 48, "600 K": -33, "1000 K": -195}, "vibrational_entropy_J_per_K_mol_atoms": {"50 K": 1.3, "100 K": 4.4, "200 K": 11.6, "298 K": 18.0, "600 K": 32.6, "1000 K": 44.6}, "isochoric_heat_capacity_J_per_K_mol_atoms": {"50 K": 2.6, "100 K": 6.9, "200 K": 14.0, "298 K": 18.2, "600 K": 22.8, "1000 K": 24.1}, "isochoric_specific_heat_at_298_K_J_per_g_K": 0.421, "mean_on_site_force_constant_N_per_m": {"Mg": 193, "Ta": 563, "O": 246}, "rms_displacement_along_one_axis_at_298_K_Å": {"Mg": 0.09, "Ta": 0.071, "O": 0.091}, "rms_displacement_along_one_axis_at_0_K_Å": {"Mg": 0.052, "Ta": 0.029, "O": 0.056}, "rms_displacement_by_axis_at_298_K_Å": {"Mg": {"a": 0.08, "b": 0.09, "c": 0.098}, "Ta": {"a": 0.067, "b": 0.073, "c": 0.065}, "O": {"a": 0.088, "b": 0.092, "c": 0.091}}}, "structure": {"cell": {"a": 8.895, "b": 8.407, "c": 9.479, "beta": 115.39}, "sites": [["Mg", "4e", 0, 0.2439, 0.25], ["Mg", "8f", 0.1576, 0.4708, 0.9941], ["Ta", "8f", 0.0821, 0.1421, 0.6271], ["O", "8f", 0.0358, 0.1002, 0.105], ["O", "8f", 0.0579, 0.3624, 0.582], ["O", "8f", 0.1488, 0.1423, 0.8548], ["O", "8f", 0.1966, 0.383, 0.3506]], "relaxed_in": "r²SCAN", "starting_structure": "a guess, made by putting other elements into another crystal's structure, and relaxing or resizing it with learned potentials"}, "ground_state": {"method": "r²SCAN", "program": "dft", "energy_above_hull_meV_per_atom": 57, "magnetic_order": "none"}, "notes_on_the_results": {"notes": ["The zone's boundary is listed only where a wave doubles the cell. The softest mode there has 69% of its kinetic energy on Ta, 20% on O and 11% on Mg.", "The spectrum has no gap wider than 6 cm⁻¹."]}, "run_times": {"this_property": ["r²SCAN single point (26 atoms, 4×4×4 k-mesh): 28 s on 4 vCPUs (AMD EPYC).", "r²SCAN single point, 178 runs: from 13 s (26 atoms, 4×4×4 k-mesh) to 60 s (52 atoms, 32 k-points) on 16 vCPUs, summing to 1.7 h.", "r²SCAN DFPT permittivity and Born charges with their ground state (26 atoms, 32 k-points, further k-points of its own for the field's response): 16 s on 16 vCPUs (AMD EPYC).", "phonopy, phonon spectrum and thermal properties from given force constants (26 atoms): 8 s on 4 vCPUs (AMD EPYC).", "phonopy, phonon density of states from given force constants (26 atoms): 3 s on 4 vCPUs (AMD EPYC).", "phonopy, phonon dispersion from given force constants (26 atoms): 2 s on 4 vCPUs (AMD EPYC).", "Together these used 27 vCPU-hours."]}}